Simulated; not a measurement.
{"material": "R-3 ZnPdF₆(0001) on Fd-3m Si(111)", "family": "junctions of semiconductors and insulators", "design": {"substrate": "Si", "film": "ZnPdF6", "fit": 1}, "method": "One abrupt interface between two stoichiometric slabs in vacuum, at 0 K, with the film strained to the substrate. Indices are on the axes of each space group's standard setting. Each crystal was relaxed beforehand in r²SCAN+rVV10 in VASP. The learned potential PET-MAD ranked its faces and endings, and with D3 chose the arrangement, and but for magnetic metals and some other magnets set the film's thinning and inner displacements and each slab's far face, which DFT holds as they are. r²SCAN+rVV10 in our DFT code (PAW, 480 eV, dipole correction) relaxed up to 6 Å on each side of the interface, and the same atoms of each slab alone, for up to three pairs of endings. The values are those of the pair with the highest work of separation less the cost of its two cuts, which is the potential's less what the bare slabs gain in DFT. Band edges are those of the unstrained bulk crystals in HSE06, plus any spin–orbit shift from r²SCAN in VASP, lined up by the atoms' potentials in each slab's middle, and followed to the interface along any field there.", "check_against_measurements": {"summary": "The valence offsets were compared with published measurements on 103 pairs, whatever face was measured, and the conduction offsets on 40, many of them derived from measured gaps. They were 0.91 and 0.93 eV off (root mean square). Half of the valence offsets were within 0.38 eV, but 19 missed by over 1 eV, and the worst by 3.9 eV. Sorted afterwards, those with a face that is said to be made neutral by a partly filled plane, or with a warning of a field, did no better than predicting no change, and those with a gap of over 6 eV were about 1.2 eV off. The work and the dipole are unchecked. About a fifth of the library was added after this comparison: most of its magnets, ordered alloys and semimetals, every crystal of over 24 atoms, and those with Pr, Nd or a noble gas.", "properties": {"valence offset": {"bar": "missed, with a mean error in a change of 0.92 eV, against a bar of 0.35 and 1.76 for predicting no change", "least_change_taken_as_resolved": "0.95 eV"}, "conduction offset": {"bar": "missed, with a mean error in a change of 0.70 eV, against a bar of 0.35 and 1.42 for predicting no change", "least_change_taken_as_resolved": "0.95 eV"}}}, "warnings": ["Nothing tests how far the two crystals would react in time, or whether this interface could be grown. Other faces, endings or oxygen contents can give very different values."], "caution": "Some of these results are doubtful; see the notes after them.", "substrate": {"formula": "Si", "space_group": "Fd-3m", "lattice_lengths_A": [5.431, 5.431, 5.431], "face": "(111)", "cells_in_the_ending": 1, "outer_planes_before_relaxing": "Si, Si at 0.8 Å", "hse06_gap_eV": 1.12, "r2scan_rvv10_gap_without_spin_orbit_coupling_eV": 0.72, "spin_orbit_coupling_included": false}, "film": {"formula": "ZnPdF6", "space_group": "R-3", "lattice_lengths_A": [4.864, 4.864, 13.649], "face": "(0001)", "cells_in_the_ending": 2, "outer_planes_before_relaxing": "Zn, F₆ at 1.2 Å, Pd₂ at 2.3 Å", "on_the_relaxed_bare_face": "each element's outermost atom lies at a depth of 0.0 Å for F, 0.9 Å for Zn and 1.1 Å for Pd", "note": "The lattice lengths are the unstrained crystal's, and the bare levels the strained film's.", "hse06_gap_eV": 3.9, "r2scan_rvv10_gap_without_spin_orbit_coupling_eV": 2.19, "spin_orbit_coupling_included": true}, "fit": "4 cells of ZnPdF₆(0001) on 7 of Si(111), with [11-20] along [2-31], in 89.4 Å² and 247 atoms; the film is strained by +4.4% and +4.4% in the plane and −3.7% along its normal", "values": {"valence_offset_eV": -2.59, "conduction_offset_eV": 0.2, "shortest_distance_across_A": 1.6, "alignment": "straddling (type I), with the lower conduction edge in Si and the higher valence edge in Si"}, "standard_errors": {}, "definitions": {"valence_offset_eV": "The film's valence edge less the substrate's.", "conduction_offset_eV": "The film's conduction edge less the substrate's.", "shortest_distance_across_A": "The shortest distance between an atom of the substrate and one of the film."}, "search": ["the learned potential PET-MAD, with D3's dispersion, relaxed 32 placings, and has a work of separation of 4.33 J/m² for this one", "Si ends, before relaxing and in one cell of its face, in Si, Si at 0.8 Å", "ZnPdF₆(0001) is made neutral by a partly filled outer plane, and ends, before relaxing and in 2 cells of its face, in Zn, F₆ at 1.2 Å, Pd₂ at 2.3 Å", "the far face of Si, away from the interface, is capped with hydrogen, which the count of atoms includes"], "bonding": "shortest distance across 1.60 Å (F–Si, the film's atom first); contacts within 1.17 times their covalent radii and 0.7 Å of both atoms' shortest: F–Si 8.9 per nm² at 1.60–1.66 Å", "structure": {"cell_A": [[-1.92, 9.977, 0.0], [-7.681, -6.652, 0.0], [0.0, 0.0, 56.0]], "symbols": "Si Si Si Si Si Si Si Si Si Si Si Si Si Si Si Si H Si Si Si Si Si Si Si Si Si Si Si Si Si Si Si Si H Si Si Si Si Si Si Si Si Si Si Si Si Si Si Si Si H Si Si Si Si Si Si Si Si Si Si Si Si Si Si Si Si H Si Si Si Si Si Si Si Si Si Si Si Si Si Si Si Si H Si Si Si Si Si Si Si Si Si Si Si Si Si Si Si Si H Si Si Si Si Si Si Si Si Si Si Si Si Si Si Si Si H Zn F F F F F F Pd Pd F F F F F F Zn Zn F F F F F F Pd Pd F F F F F F Zn Zn F F F F F F Pd Pd F F F F F F Zn Zn F F F F F F Pd Pd F F F F F F Zn Zn F F F F F F Pd Pd F F F F F F Zn Zn F F F F F F Pd Pd F F F F F F Zn Zn F F F F F F Pd Pd F F F F F F Zn Zn F F F F F F Pd Pd F F F F F F Zn", "substrate_atoms": 119, "positions_from_the_learned_potential_A": [[-5.75, -3.32, 8.47], [-3.83, -2.21, 9.23], [-3.83, -2.21, 11.58], [-5.75, -1.11, 12.36], [-5.76, -1.11, 14.7], [-5.76, -3.33, 15.49], [-5.76, -3.33, 17.84], [-3.84, -2.22, 18.62], [-3.84, -2.22, 20.98], [-5.76, -1.11, 21.76], [-5.76, -1.11, 24.11], [-5.76, -3.33, 24.89], [-5.74, -3.33, 27.27], [-3.85, -2.2, 28.15], [-3.86, -2.2, 30.57], [-5.86, -1.1, 31.19], [-5.75, -3.32, 6.98], [-7.67, 0.0, 8.47], [-5.75, 1.11, 9.23], [-5.75, 1.11, 11.58], [-7.67, 2.22, 12.36], [-7.68, 2.22, 14.7], [-7.68, 0.0, 15.49], [-7.68, 0.0, 17.84], [-5.76, 1.11, 18.62], [-5.76, 1.11, 20.98], [-7.68, 2.22, 21.76], [-7.68, 2.22, 24.11], [-7.68, 0.0, 24.89], [-7.67, 0.01, 27.24], [-5.76, 1.12, 28.09], [-5.72, 1.14, 30.47], [-7.73, 2.14, 31.19], [-7.67, 0.01, 6.98], [-3.83, 0.0, 8.47], [-1.91, 1.11, 9.23], [-1.91, 1.11, 11.58], [-3.83, 2.22, 12.36], [-3.84, 2.22, 14.7], [-3.84, 0.0, 15.49], [-3.84, 0.0, 17.84], [-1.92, 1.11, 18.62], [-1.92, 1.11, 20.98], [-3.84, 2.22, 21.76], [-3.84, 2.22, 24.11], [-3.84, 0.0, 24.89], [-3.86, -0.01, 27.25], [-1.94, 1.1, 28.0], [-1.91, 0.91, 30.32], [-3.69, 2.22, 31.08], [-3.83, 0.01, 6.98], [-5.75, 3.33, 8.47], [-3.83, 4.44, 9.23], [-3.83, 4.44, 11.58], [-5.75, 5.55, 12.36], [-5.76, 5.54, 14.7], [-5.76, 3.33, 15.49], [-5.76, 3.33, 17.84], [-3.84, 4.43, 18.62], [-3.84, 4.43, 20.98], [-5.76, 5.54, 21.76], [-5.76, 5.54, 24.11], [-5.76, 3.33, 24.89], [-5.79, 3.32, 27.25], [-3.84, 4.44, 27.94], [-3.82, 4.41, 30.24], [-5.71, 5.47, 31.14], [-5.75, 3.33, 6.98], [-9.59, 3.33, 8.47], [-7.67, 4.44, 9.23], [-7.67, 4.44, 11.58], [-7.67, -4.43, 12.36], [-7.68, -4.43, 14.7], [-7.68, -6.65, 15.49], [-7.68, -6.65, 17.84], [-7.68, 4.43, 18.62], [-7.68, 4.43, 20.98], [-7.68, -4.43, 21.76], [-7.68, -4.43, 24.11], [0.0, 0.0, 24.89], [-7.68, -6.64, 27.24], [-7.69, 4.43, 28.12], [-7.71, 4.4, 30.53], [-7.78, -4.45, 31.09], [-9.59, 3.33, 6.98], [-1.91, 3.33, 8.47], [-7.67, -2.21, 9.23], [-7.67, -2.21, 11.58], [-1.91, 5.55, 12.36], [-1.92, 5.54, 14.7], [-1.92, 3.33, 15.49], [-1.92, 3.33, 17.84], [-7.68, -2.22, 18.62], [-7.68, -2.22, 20.98], [-1.92, 5.54, 21.76], [-1.92, 5.54, 24.11], [-1.92, 3.33, 24.89], [-1.92, 3.31, 27.21], [-7.68, -2.22, 27.96], [-7.69, -2.25, 30.28], [-1.91, 5.52, 31.06], [-1.91, 3.33, 6.98], [-3.83, 6.66, 8.47], [-1.91, 7.76, 9.23], [-1.91, 7.76, 11.58], [-1.91, -1.11, 12.36], [-1.92, -1.11, 14.7], [-3.84, 6.65, 15.49], [-3.84, 6.65, 17.84], [-1.92, 7.76, 18.62], [-1.92, 7.76, 20.98], [-1.92, -1.11, 21.76], [-1.92, -1.11, 24.11], [-3.84, 6.65, 24.89], [-3.88, 6.68, 27.24], [-1.94, 7.76, 27.96], [-1.91, 7.73, 30.28], [-1.81, -1.35, 31.48], [-3.83, 6.66, 6.98], [-6.52, -2.59, 48.08], [-5.13, 6.46, 48.93], [-6.05, 3.36, 49.0], [-3.43, 4.03, 48.86], [-9.16, 3.04, 48.94], [-1.44, 1.7, 48.9], [-6.54, -4.32, 49.02], [-3.58, -2.04, 47.87], [-7.65, -5.41, 47.88], [-5.06, 4.49, 46.73], [-4.05, 7.48, 46.7], [-4.95, -3.19, 46.86], [-7.87, -3.75, 46.83], [-7.89, 4.04, 46.86], [-1.03, 0.18, 46.69], [-6.54, 5.15, 45.61], [-2.75, 8.49, 45.59], [-3.3, 4.16, 44.52], [-5.22, 6.15, 44.53], [-2.55, 6.82, 44.53], [-6.18, -4.15, 44.52], [-9.06, 2.82, 44.53], [-6.39, 3.49, 44.53], [-3.69, 5.71, 43.44], [-6.57, -2.6, 43.44], [-4.07, 7.25, 42.36], [-2.16, 5.27, 42.36], [-4.83, 4.61, 42.36], [-7.91, 3.93, 42.36], [-5.04, -3.04, 42.36], [-7.71, -3.71, 42.36], [-3.69, -2.05, 41.26], [-7.53, -5.38, 41.26], [-1.38, 1.95, 40.14], [-3.3, 3.93, 40.15], [-9.27, 2.94, 40.15], [-6.18, 3.61, 40.14], [-6.18, -4.38, 40.15], [-5.43, 6.26, 40.15], [-2.73, 8.48, 39.06], [-6.57, 5.16, 39.06], [-2.15, 5.04, 37.98], [-7.92, -3.6, 37.98], [-3.87, 7.38, 37.98], [-5.03, -3.28, 37.98], [-5.04, 4.72, 37.98], [-7.71, 4.05, 37.98], [-3.65, 5.74, 36.9], [-6.63, -2.62, 36.97], [-9.04, 3.22, 35.82], [-1.64, 1.55, 35.36], [-6.17, -3.94, 35.67], [-5.17, 6.37, 35.56], [-6.15, 3.65, 35.64], [-3.47, 4.27, 35.53], [-7.67, -5.5, 34.45], [-3.55, -1.91, 34.55], [-8.02, -4.22, 32.71], [-7.86, 4.29, 33.48], [-1.37, -0.32, 32.67], [-5.36, 5.05, 32.68], [-3.76, 7.33, 32.51], [-4.77, -3.01, 33.42], [-6.65, 5.32, 34.67], [-7.48, 2.4, 48.08], [-4.17, 1.48, 48.93], [-5.09, -1.63, 49.0], [-2.47, -0.96, 48.86], [-8.2, -1.95, 48.94], [-2.4, 6.69, 48.9], [-7.5, 0.67, 49.02], [-4.54, 2.95, 47.87], [-8.61, -0.42, 47.88], [-4.1, -0.5, 46.73], [-3.09, 2.49, 46.7], [-5.91, 1.8, 46.86], [-8.83, 1.24, 46.83], [-6.93, -0.95, 46.86], [-1.99, 5.17, 46.69], [-5.58, 0.16, 45.61], [-1.79, 3.5, 45.59], [-2.34, -0.82, 44.52], [-4.26, 1.16, 44.53], [-1.59, 1.83, 44.53], [-7.14, 0.84, 44.52], [-8.1, -2.17, 44.53], [-5.43, -1.5, 44.53], [-2.73, 0.72, 43.44], [-7.53, 2.38, 43.44], [-3.11, 2.27, 42.36], [-1.2, 0.29, 42.36], [-3.87, -0.38, 42.36], [-6.95, -1.06, 42.36], [-6.0, 1.95, 42.36], [-8.67, 1.28, 42.36], [-4.65, 2.94, 41.26], [-8.49, -0.39, 41.26], [-2.34, 6.94, 40.14], [-2.34, -1.06, 40.15], [-8.31, -2.05, 40.15], [-5.22, -1.38, 40.14], [-7.14, 0.6, 40.15], [-4.47, 1.27, 40.15], [-1.77, 3.49, 39.06], [-5.61, 0.17, 39.06], [-1.19, 0.05, 37.98], [-8.88, 1.39, 37.98], [-2.91, 2.39, 37.98], [-5.99, 1.71, 37.98], [-4.08, -0.27, 37.98], [-6.75, -0.93, 37.98], [-2.69, 0.7, 36.88], [-7.55, 2.45, 36.93], [-0.81, 4.17, 35.69], [-2.32, 6.62, 35.67], [-7.29, 1.21, 35.38], [-4.29, 1.16, 35.8], [-6.23, -1.22, 35.37], [-2.38, -0.93, 35.71], [-8.14, -0.62, 35.51], [-4.56, 3.16, 34.44], [-8.09, 1.81, 32.71], [-6.35, -0.94, 32.72], [-1.84, 5.41, 32.66], [-3.96, -0.31, 33.42], [-3.3, 2.52, 32.66], [-5.66, 1.95, 33.33], [-5.48, 0.39, 34.55]], "relaxed_positions_A": [[-5.75, -3.32, 8.47], [-3.83, -2.21, 9.23], [-3.83, -2.21, 11.58], [-5.75, -1.11, 12.36], [-5.76, -1.11, 14.7], [-5.76, -3.33, 15.49], [-5.76, -3.33, 17.84], [-3.84, -2.22, 18.62], [-3.84, -2.22, 20.98], [-5.76, -1.11, 21.76], [-5.76, -1.11, 24.11], [-5.76, -3.33, 24.89], [-5.73, -3.34, 27.27], [-3.85, -2.2, 28.17], [-3.85, -2.2, 30.6], [-5.85, -1.09, 31.19], [-5.75, -3.32, 6.98], [-7.67, 0.0, 8.47], [-5.75, 1.11, 9.23], [-5.75, 1.11, 11.58], [-7.67, 2.22, 12.36], [-7.68, 2.22, 14.7], [-7.68, 0.0, 15.49], [-7.68, 0.0, 17.84], [-5.76, 1.11, 18.62], [-5.76, 1.11, 20.98], [-7.68, 2.22, 21.76], [-7.68, 2.22, 24.11], [-7.68, 0.0, 24.89], [-7.66, 0.01, 27.25], [-5.75, 1.12, 28.09], [-5.71, 1.14, 30.48], [-7.73, 2.12, 31.19], [-7.67, 0.01, 6.98], [-3.83, 0.0, 8.47], [-1.91, 1.11, 9.23], [-1.91, 1.11, 11.58], [-3.83, 2.22, 12.36], [-3.84, 2.22, 14.7], [-3.84, 0.0, 15.49], [-3.84, 0.0, 17.84], [-1.92, 1.11, 18.62], [-1.92, 1.11, 20.98], [-3.84, 2.22, 21.76], [-3.84, 2.22, 24.11], [-3.84, 0.0, 24.89], [-3.86, -0.02, 27.26], [-1.93, 1.09, 27.99], [-1.91, 0.94, 30.31], [-3.69, 2.22, 31.1], [-3.83, 0.01, 6.98], [-5.75, 3.33, 8.47], [-3.83, 4.44, 9.23], [-3.83, 4.44, 11.58], [-5.75, 5.55, 12.36], [-5.76, 5.54, 14.7], [-5.76, 3.33, 15.49], [-5.76, 3.33, 17.84], [-3.84, 4.43, 18.62], [-3.84, 4.43, 20.98], [-5.76, 5.54, 21.76], [-5.76, 5.54, 24.11], [-5.76, 3.33, 24.89], [-5.79, 3.32, 27.26], [-3.84, 4.44, 27.95], [-3.81, 4.42, 30.27], [-5.71, 5.47, 31.17], [-5.75, 3.33, 6.98], [-9.59, 3.33, 8.47], [-7.67, 4.44, 9.23], [-7.67, 4.44, 11.58], [-7.67, -4.43, 12.36], [-7.68, -4.43, 14.7], [-7.68, -6.65, 15.49], [-7.68, -6.65, 17.84], [-7.68, 4.43, 18.62], [-7.68, 4.43, 20.98], [-7.68, -4.43, 21.76], [-7.68, -4.43, 24.11], [0.0, 0.0, 24.89], [-7.67, -6.64, 27.24], [-7.69, 4.43, 28.14], [-7.7, 4.39, 30.56], [-7.77, -4.45, 31.09], [-9.59, 3.33, 6.98], [-1.91, 3.33, 8.47], [-7.67, -2.21, 9.23], [-7.67, -2.21, 11.58], [-1.91, 5.55, 12.36], [-1.92, 5.54, 14.7], [-1.92, 3.33, 15.49], [-1.92, 3.33, 17.84], [-7.68, -2.22, 18.62], [-7.68, -2.22, 20.98], [-1.92, 5.54, 21.76], [-1.92, 5.54, 24.11], [-1.92, 3.33, 24.89], [-1.92, 3.32, 27.22], [-7.67, -2.23, 27.97], [-7.67, -2.25, 30.29], [-1.89, 5.51, 31.08], [-1.91, 3.33, 6.98], [-3.83, 6.66, 8.47], [-1.91, 7.76, 9.23], [-1.91, 7.76, 11.58], [-1.91, -1.11, 12.36], [-1.92, -1.11, 14.7], [-3.84, 6.65, 15.49], [-3.84, 6.65, 17.84], [-1.92, 7.76, 18.62], [-1.92, 7.76, 20.98], [-1.92, -1.11, 21.76], [-1.92, -1.11, 24.11], [-3.84, 6.65, 24.89], [-3.88, 6.67, 27.24], [-1.94, 7.76, 27.97], [-1.91, 7.73, 30.28], [-1.8, -1.4, 31.53], [-3.83, 6.66, 6.98], [-6.52, -2.57, 48.06], [-5.14, 6.49, 48.91], [-6.06, 3.38, 48.98], [-3.44, 4.05, 48.84], [-9.17, 3.07, 48.92], [-1.44, 1.72, 48.88], [-6.55, -4.3, 49.0], [-3.59, -2.01, 47.85], [-7.66, -5.38, 47.86], [-5.07, 4.51, 46.71], [-4.05, 7.5, 46.68], [-4.95, -3.17, 46.84], [-7.88, -3.73, 46.81], [-7.9, 4.06, 46.84], [-1.03, 0.2, 46.67], [-6.55, 5.17, 45.6], [-2.76, 8.51, 45.57], [-3.31, 4.19, 44.51], [-5.23, 6.17, 44.51], [-2.55, 6.84, 44.51], [-6.19, -4.13, 44.51], [-9.07, 2.84, 44.51], [-6.39, 3.51, 44.51], [-3.7, 5.73, 43.43], [-6.58, -2.58, 43.43], [-4.08, 7.28, 42.34], [-2.17, 5.3, 42.34], [-4.84, 4.63, 42.34], [-7.92, 3.95, 42.34], [-5.05, -3.02, 42.34], [-7.72, -3.68, 42.34], [-3.7, -2.03, 41.24], [-7.54, -5.35, 41.24], [-1.39, 1.97, 40.13], [-3.31, 3.95, 40.13], [-9.27, 2.96, 40.13], [-6.19, 3.63, 40.13], [-6.19, -4.36, 40.13], [-5.43, 6.28, 40.13], [-2.74, 8.5, 39.05], [-6.58, 5.18, 39.05], [-2.16, 5.06, 37.96], [-7.93, -3.57, 37.96], [-3.88, 7.4, 37.96], [-5.04, -3.26, 37.96], [-5.05, 4.74, 37.96], [-7.72, 4.08, 37.96], [-3.64, 5.76, 36.84], [-6.66, -2.61, 36.9], [-9.09, 3.22, 35.82], [-1.68, 1.58, 35.34], [-6.16, -4.01, 35.71], [-5.17, 6.36, 35.55], [-6.16, 3.67, 35.62], [-3.43, 4.24, 35.56], [-7.7, -5.49, 34.43], [-3.56, -1.9, 34.57], [-8.06, -4.22, 32.71], [-7.88, 4.29, 33.47], [-1.37, -0.31, 32.67], [-5.36, 5.06, 32.72], [-3.71, 7.33, 32.6], [-4.8, -2.98, 33.44], [-6.65, 5.33, 34.63], [-7.48, 2.42, 48.06], [-4.18, 1.5, 48.91], [-5.1, -1.61, 48.98], [-2.48, -0.94, 48.84], [-8.21, -1.92, 48.92], [-2.4, 6.71, 48.88], [-7.51, 0.69, 49.0], [-4.55, 2.98, 47.85], [-8.62, -0.39, 47.86], [-4.11, -0.48, 46.71], [-3.09, 2.51, 46.68], [-5.92, 1.82, 46.84], [-8.84, 1.26, 46.81], [-6.94, -0.92, 46.84], [-1.99, 5.19, 46.67], [-5.59, 0.18, 45.6], [-1.8, 3.52, 45.57], [-2.35, -0.8, 44.51], [-4.27, 1.18, 44.51], [-1.59, 1.85, 44.51], [-7.15, 0.86, 44.51], [-8.11, -2.15, 44.51], [-5.43, -1.48, 44.51], [-2.74, 0.74, 43.43], [-7.54, 2.41, 43.43], [-3.12, 2.29, 42.34], [-1.21, 0.31, 42.34], [-3.88, -0.36, 42.34], [-6.96, -1.04, 42.34], [-6.01, 1.97, 42.34], [-8.68, 1.3, 42.34], [-4.66, 2.96, 41.24], [-8.5, -0.36, 41.24], [-2.35, 6.96, 40.13], [-2.35, -1.04, 40.13], [-8.31, -2.03, 40.13], [-5.23, -1.36, 40.13], [-7.15, 0.63, 40.13], [-4.47, 1.29, 40.13], [-1.78, 3.52, 39.05], [-5.62, 0.19, 39.05], [-1.2, 0.07, 37.96], [-8.89, 1.42, 37.96], [-2.92, 2.41, 37.96], [-6.0, 1.73, 37.96], [-4.09, -0.25, 37.96], [-6.76, -0.91, 37.96], [-2.7, 0.72, 36.82], [-7.55, 2.5, 36.85], [-0.78, 4.17, 35.7], [-2.31, 6.65, 35.67], [-7.29, 1.23, 35.35], [-4.34, 1.18, 35.82], [-6.2, -1.21, 35.37], [-2.36, -0.94, 35.73], [-8.13, -0.61, 35.51], [-4.53, 3.16, 34.45], [-8.08, 1.79, 32.72], [-6.35, -0.91, 32.73], [-1.83, 5.41, 32.67], [-3.96, -0.29, 33.46], [-3.25, 2.51, 32.66], [-5.63, 1.98, 33.31], [-5.51, 0.41, 34.52]], "largest_force_eV_per_A": 0.077}, "notes_on_the_results": {"warnings": ["Alone, the slab of Si has states deep in its gap, as a face that isn't fully reconstructed does. Its bare levels, the dipole and the work may therefore be far from a real surface's, and so may the line-up where the crystals hardly bond.", "Alone, the slab of ZnPdF₆ has states deep in its gap, as a face that isn't fully reconstructed does. Its bare levels, the dipole and the work may therefore be far from a real surface's, and so may the line-up where the crystals hardly bond.", "The joined cell has next to no gap in r²SCAN, so the offsets depend on how the states there are filled.", "The joined cell has rearranged, moving an atom of Zn in ZnPdF₆ by 2.2 Å, and another search could end elsewhere.", "The crystals have begun to react or mix, and the values include that. These atoms have lost at least half of their shortest bonds to their own crystal, and are bonded to the other: 6 F of ZnPdF₆ (from Pd to Si).", "Alone, the slab of ZnPdF₆ has rearranged, moving an atom of Zn by 1.9 Å, much as in the joined cell. Its bare levels are that slab's, and the work is measured against it."]}, "run_times": ["structure search with the learned potential PET-MAD and D3 (247 atoms): 974 s on 16 vCPUs (AMD EPYC).", "r²SCAN+rVV10 potentials and edges of a bulk crystal in our DFT code, 2 runs (2 to 8 atoms): 5 to 8 s each on 16 vCPUs (AMD EPYC, Intel Xeon).", "HSE06 band edges of a bulk crystal in our DFT code, 2 runs (2 to 8 atoms): 6 to 15 s each on 16 vCPUs (AMD EPYC, Intel Xeon).", "r²SCAN+rVV10 relaxation of a slab in our DFT code, 3 runs (119 to 247 atoms): 164 to 492 s each on 16 vCPUs (AMD EPYC, Intel Xeon).", "r²SCAN+rVV10 single point of a slab in our DFT code (247 atoms): 251 s on 60 vCPUs (AMD EPYC).", "r²SCAN+rVV10 single point of a slab in our DFT code, 2 runs (119 to 128 atoms): 110 to 172 s each on 16 vCPUs (AMD EPYC)."]}